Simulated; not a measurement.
{"series": "Adsorption of ZrCl4 on hydroxylated (0001) faces of semiconductors", "what_changes": "the compound", "about": "These values are gathered from the members' own records, and the series may have further members that aren't given here. A pair of members is compared in the methods that have both. The methods disagree on it if two put it in opposite orders, each by more than any stated margin, and it's otherwise too close to tell if one is within that margin. Signs are counted likewise. A percentage is null where the mean size is within the margin. Agreement between methods doesn't show that they're right.", "quantities": [{"quantity": "adsorption energy, in eV", "methods_and_checks": ["Plane-wave PAW DFT, with one adsorbate in a periodic slab's cell. A learned potential proposed the poses, r²SCAN+rVV10 relaxed the best, and the other functionals took its lowest structure, which they relaxed again on metals and left as it was elsewhere, so another form may be lower in them. Each value is for the lowest structure found in which the adsorbate stays whole, counted from the clean slab and the free adsorbate, and is negative for binding. A member that reacted in every start, or in effect in its lowest structure, is missing. Reactions weren't searched for and no barrier was calculated, so a member with no remark on a lower product may be only metastable too. Members can also differ in their cell, as each one's coverage shows, and unlike surfaces in their slab's thickness and in how fully they're ended."], "members": [{"member": "4H-SiC(0001), with one OH on each top Si atom", "note": "1.0 per nm²; Zr bonded to the surface's O at 2.26 Å, hydrogen-bonded; its class is unchecked against measurements", "r²SCAN+rVV10": -1.2, "rev-vdW-DF2": -0.92, "RPBE-D3": -0.65, "HSE06-D3": -1.33, "ωB97M-V": -1.33}, {"member": "AlN(0001), with OH on three in four of the top Al atoms and H₂O on the rest", "note": "1.0 per nm²; Zr bonded to the surface's O at 2.15 Å, hydrogen-bonded, with 1 Zr–Cl bond much stretched, with 1 O–H bond of the slab opened; counted from a metastable form of the clean slab; its class is unchecked against measurements; its own record has a doubt", "r²SCAN+rVV10": -2.2, "rev-vdW-DF2": -1.83, "RPBE-D3": -1.53, "HSE06-D3": -2.37, "ωB97M-V": -2.3}, {"member": "GaN(0001), with OH on three in four of the top Ga atoms and H₂O on the rest", "note": "1.0 per nm²; Zr bonded to the surface's O at 2.22 Å, hydrogen-bonded, with 1 O–H bond of the slab opened; counted from a metastable form of the clean slab; the search also met a lower product of a reaction, at -2.79 eV in r²SCAN+rVV10; its class is unchecked against measurements", "r²SCAN+rVV10": -2.26, "rev-vdW-DF2": -1.83, "RPBE-D3": -1.52, "HSE06-D3": -2.42, "ωB97M-V": -2.4}, {"member": "hydroxylated wurtzite ZnO(0001), with 5.6 bridging OH per nm²", "note": "0.9 per nm²; Zr bonded to the surface's O at 1.83 Å, with 7 Zn–O and 1 O–H bonds of the slab opened; its class is unchecked against measurements", "r²SCAN+rVV10": -3.92, "rev-vdW-DF2": -3.45, "RPBE-D3": -3.55, "HSE06-D3": -4.25, "ωB97M-V": -3.97}], "agreement": {"margin": 0.05, "all methods": {"on_each_member's_sign": {"agree": 4, "disagree": 0}, "on_each_pair's_order": {"agree": 5, "disagree": 0, "too_close_to_tell": 1}}, "rev-vdW-DF2 against r²SCAN+rVV10": {"on_each_member's_sign": {"agree": 4, "disagree": 0}, "on_each_pair's_order": {"agree": 5, "disagree": 0, "too_close_to_tell": 1}, "mean_difference": 0.387, "mean_absolute_difference_as_percent_of_the_mean_size": 16.2, "mean_absolute_difference_in_changes_between_members_as_percent_of_their_mean_size": 7.7}, "RPBE-D3 against r²SCAN+rVV10": {"on_each_member's_sign": {"agree": 4, "disagree": 0}, "on_each_pair's_order": {"agree": 5, "disagree": 0, "too_close_to_tell": 1}, "mean_difference": 0.583, "mean_absolute_difference_as_percent_of_the_mean_size": 24.3, "mean_absolute_difference_in_changes_between_members_as_percent_of_their_mean_size": 15.0}, "HSE06-D3 against r²SCAN+rVV10": {"on_each_member's_sign": {"agree": 4, "disagree": 0}, "on_each_pair's_order": {"agree": 5, "disagree": 0, "too_close_to_tell": 1}, "mean_difference": -0.198, "mean_absolute_difference_as_percent_of_the_mean_size": 8.2, "mean_absolute_difference_in_changes_between_members_as_percent_of_their_mean_size": 7.4}, "ωB97M-V against r²SCAN+rVV10": {"on_each_member's_sign": {"agree": 4, "disagree": 0}, "on_each_pair's_order": {"agree": 6, "disagree": 0}, "mean_difference": -0.105, "mean_absolute_difference_as_percent_of_the_mean_size": 4.4, "mean_absolute_difference_in_changes_between_members_as_percent_of_their_mean_size": 3.6}}}]}